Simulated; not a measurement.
{"material": "Pnnm PtGe₂(110) on Imma NiFe₂O₄(100) [spinel (110)]", "family": "metals on semiconductors and insulators", "design": {"substrate": "NiFe2O4", "film": "PtGe2", "fit": 1}, "method": "One abrupt interface between two stoichiometric slabs in vacuum, at 0 K, with the film strained to the substrate. Indices are on the axes of each space group's standard setting. Each crystal was relaxed beforehand in r²SCAN+rVV10 in VASP. The learned potential PET-MAD ranked its faces and endings, and with D3 chose the arrangement, and but for magnetic metals and some other magnets set the film's thinning and inner displacements and each slab's far face, which DFT holds as they are. r²SCAN+rVV10 in our DFT code (PAW, 480 eV, dipole correction) relaxed up to 6 Å on each side of the interface, and the same atoms of each slab alone, for up to three pairs of endings. The values are those of the pair with the highest work of separation less the cost of its two cuts, which is the potential's less what the bare slabs gain in DFT. Band edges are those of the unstrained bulk crystals in HSE06, plus any spin–orbit shift from r²SCAN in VASP, lined up by the atoms' potentials in each slab's middle, and followed to the interface along any field there.", "check_against_measurements": {"summary": "The barriers were compared with published measurements on 249 pairs, whatever face was measured and with a pair's two barriers related by its measured gap, and were 0.45 eV off for electrons and 0.53 for holes (root mean square), with the largest misses on wide gaps. Their differences between two substrates under one metal beat predicting none, though for electrons only narrowly without the gaps of over 5 eV, but those between two metals on one substrate didn't: they were 0.44 eV off against 0.38, though 70% of those measured at 0.2 eV or more had the right sign. The works were compared with those of 62 pairs, mostly from liquid drops on ceramics or glass and then raised by 28% (the median by which the solid metals' calculated surface energies exceed their liquids' measured surface tensions), and were 0.76 J/m² too high on average, most of all on nitrides, SiC and diamond, and their differences were worse than predicting none (1.04 against 0.54 J/m²). The dipole is unchecked. Where two metals' barriers were calculated to differ by 0.65 eV or more, the measured difference was typically a third of that, so a ranking of metals is the calculation's, and may not hold in real contacts. The 25 electron barriers that were calculated at 0.6 eV or less, with 1.5 eV or more for holes, were 0.5 eV too low on average. About a fifth of the library was added after this comparison: most of its magnets, ordered alloys and semimetals, every crystal of over 24 atoms, and those with Pr, Nd or a noble gas. Eleven electron barriers with those metals, seven of them Cr's, were then 0.77 eV off, or 0.43 without Cr on BN, which was 2.2 eV too low. Three more were stopped unfinished.", "properties": {"electron barrier": {"bar": "missed, with an error in a change of substrate of 0.63 eV, against a bar of 0.40 and 1.31 for predicting no change", "least_change_taken_as_resolved": "0.65 eV"}, "hole barrier": {"bar": "missed, with an error in a change of substrate of 0.80 eV, against a bar of 0.40 and 1.71 for predicting no change", "least_change_taken_as_resolved": "0.8 eV"}}, "failed": {"a barrier's change between two metals on one substrate": "an error of 0.44 eV, against a bar of 0.40 and 0.38 for predicting no change", "work of separation": "an error in a change of 1.04 J/m², against a bar of 0.45 and 0.54 for predicting no change"}}, "known_limit": "Against measurements of liquid metals on crystals with a gap, this method's works of separation did worse than predicting no change. They are those of ideal, clean faces, and can be many times the measured ones, above all on diamond, SiC and nitrides.", "warnings": ["HSE06 can miss a magnet's gap by over 1 eV. It makes those of iron(III)'s and chromium(III)'s oxides too wide, and those of manganese(II)'s compounds too narrow.", "NiFe₂O₄ is an ordered cell, which stands for a crystal whose mixed atoms are usually disordered.", "Nothing tests how far the two crystals would react in time, or whether this interface could be grown. Other faces, endings or oxygen contents can give very different values."], "caution": "Some of these results are doubtful; see the notes after them.", "substrate": {"formula": "NiFe2O4", "space_group": "Imma", "lattice_lengths_A": [5.864, 5.865, 8.24], "face": "(100)", "cells_in_the_ending": 1, "outer_planes_before_relaxing": "FeO₂, Ni₂Fe₂O₄ at 1.5 Å, Fe₂O₄ at 3.0 Å (the cut goes through a plane of Fe₂O₄, and leaves it partly filled, with FeO₂)", "on_the_relaxed_bare_face": "each element's outermost atom lies at a depth of 0.0 Å for O, 0.2 Å for Fe and 1.5 Å for Ni", "hse06_gap_eV": 2.51, "r2scan_rvv10_gap_without_spin_orbit_coupling_eV": 0.65, "spin_orbit_coupling_included": false, "bare_ionisation_energy_eV": 6.81, "bare_electron_affinity_eV": 4.3}, "film": {"formula": "PtGe2", "space_group": "Pnnm", "lattice_lengths_A": [5.759, 6.216, 2.939], "face": "(110)", "cells_in_the_ending": 1, "outer_planes_before_relaxing": "Ge, Ge at 1.1 Å, Pt₂ at 1.9 Å, Ge at 2.8 Å", "on_the_relaxed_bare_face": "each element's outermost atom lies at a depth of 0.0 Å for Ge and 1.4 Å for Pt", "note": "The lattice lengths are the unstrained crystal's, and the bare levels the strained film's.", "bare_work_function_eV": 4.46}, "fit": "2 cells of PtGe₂(110) on 1 of NiFe₂O₄(100), with [001] along [010], in 48.3 Å² and 148 atoms; the film is strained by −0.2% and −2.8% in the plane and +1.1% along its normal", "values": {"electron_barrier_eV": 0.79, "hole_barrier_eV": 1.72, "work_of_separation_J_per_m2": 1.65, "shortest_distance_across_A": 1.82, "interface_dipole_eV": -0.63}, "standard_errors": {"electron_barrier_eV": 0.2, "hole_barrier_eV": 0.2, "interface_dipole_eV": 0.2}, "definitions": {"electron_barrier_eV": "The substrate's conduction edge less the Fermi level.", "hole_barrier_eV": "The Fermi level less the substrate's valence edge.", "work_of_separation_J_per_m2": "The energy to part the interface into two relaxed slabs, with the film still strained.", "shortest_distance_across_A": "The shortest distance between an atom of the substrate and one of the film.", "interface_dipole_eV": "How far joining raises the film's levels against the substrate's, from where a common vacuum level puts them.", "standard_errors": "Rough allowances for tied endings, a field in a slab, charge in r²SCAN's bands or a semimetal's gap on the k-mesh. They aren't statistical, and leave out the method's own error."}, "search": ["the learned potential PET-MAD, with D3's dispersion, relaxed 32 placings, and has a work of separation of 1.46 J/m² for this one", "NiFe₂O₄ ends, before relaxing and in one cell of its face, in FeO₂, Ni₂Fe₂O₄ at 1.5 Å, Fe₂O₄ at 3.0 Å (the cut goes through a plane of Fe₂O₄, and leaves it partly filled, with FeO₂)", "PtGe₂ ends, before relaxing and in one cell of its face, in Ge, Ge at 1.1 Å, Pt₂ at 1.9 Å, Ge at 2.8 Å", "NiFe₂O₄'s indices are on its ordered cell's axes, and its (100) is the (110) face of its parent spinel", "the potential has no spin, and was given Mg in place of Ni and Ga in place of Fe"], "other_endings": [], "bonding": "shortest distance across 1.82 Å (Ge–O, the film's atom first); contacts within 1.17 times their covalent radii and 0.7 Å of both atoms' shortest: Ge–O 6.2 per nm² at 1.82–1.87 Å, Ge–Ni 2.1 per nm² at 2.59 Å, Pt–Fe 2.1 per nm² at 2.62 Å, Ge–Fe 2.1 per nm² at 2.91 Å", "magnetism": ["bulk NiFe₂O₄ is ferrimagnetic, with 1.5 µB on Ni, 4.0 µB on Fe and 3.8 µB on Fe (opposed) and 2.0 µB for each formula unit, which came lowest from 7 collinear starts in VASP's r²SCAN before it was relaxed, by 57 meV for each magnetic atom; longer and non-collinear orders weren't tried, and the real crystal's may differ", "in our DFT code's spheres, which differ from VASP's, its magnetic atoms nearest the interface have 3.3 µB on Fe, against 3.4 µB on Fe at the bare face; inside the slab they have 3.5 to 3.8 µB on Fe and 1.6 µB on Ni", "with spins started as in the bulk, the joined cell has 31.1 µB, and its parts 32.0"], "moments_of_the_structures_atoms_bohr_magnetons": [0.05, 3.33, 0.25, 1.54, 1.54, -3.25, -3.5, 0.04, 0.06, 0.04, 0.06, 0.04, 0.11, 3.68, 3.71, -0.02, 0.1, 1.55, 1.55, -3.53, -3.49, 0.12, 0.06, 0.12, 0.06, 0.04, 0.04, 3.79, 3.8, 0.05, 0.02, 1.55, 1.55, -3.53, -3.53, 0.1, 0.11, 0.1, 0.11, 0.04, 0.04, 3.81, 3.8, 0.04, 0.04, 1.55, 1.55, -3.53, -3.53, 0.1, 0.1, 0.1, 0.1, 0.04, 0.04, 3.8, 3.8, 0.04, 0.04, 1.55, 1.55, -3.53, -3.53, 0.1, 0.1, 0.1, 0.1, 0.03, 0.04, 3.8, 3.8, 0.05, 0.05, 1.55, 1.55, -3.53, -3.52, 0.11, 0.1, 0.1, 0.1, 0.03, 0.03, 3.8, 3.79, 0.05, 0.05, 1.55, 1.55, -3.51, -3.52, 0.08, 0.07, 0.09, 0.12, 0.02, 0.07, 3.72, 3.66, 0.08, 0.06, 1.43, 1.46, -3.33, -3.46, -0.01, 0.08, -0.05, 0.06, 0.12, 3.28, -0.05, 0.0, 0.0, 0.0, -0.0, 0.0, -0.0, -0.0, 0.0, 0.01, 0.0, 0.0, -0.0, 0.0, 0.01, 0.02, 0.01, 0.01, 0.01, -0.0, 0.0, 0.0, -0.0, 0.0, -0.0, 0.0, -0.0, -0.0, 0.0, 0.0, -0.03, -0.0, 0.01, 0.05, 0.03, -0.0, 0.01], "structure": {"cell_A": [[5.865, 0.0, 0.0], [0.0, 8.24, 0.0], [0.0, 0.0, 50.4]], "symbols": "O Fe O Ni Ni Fe Fe O O O O O O Fe Fe O O Ni Ni Fe Fe O O O O O O Fe Fe O O Ni Ni Fe Fe O O O O O O Fe Fe O O Ni Ni Fe Fe O O O O O O Fe Fe O O Ni Ni Fe Fe O O O O O O Fe Fe O O Ni Ni Fe Fe O O O O O O Fe Fe O O Ni Ni Fe Fe O O O O O O Fe Fe O O Ni Ni Fe Fe O O O O O Fe O Ge Ge Pt Pt Ge Ge Ge Ge Pt Pt Ge Ge Ge Ge Pt Pt Ge Ge Ge Ge Pt Pt Ge Ge Ge Ge Pt Pt Ge Ge Ge Ge Pt Pt Ge Ge", "substrate_atoms": 112, "positions_from_the_learned_potential_A": [[1.46, 0.15, 7.23], [1.47, 1.89, 7.48], [1.47, 3.67, 7.33], [2.81, 4.22, 8.75], [0.12, 4.22, 8.75], [4.4, 1.18, 9.17], [1.46, 7.28, 8.72], [2.94, 6.17, 8.83], [2.91, 2.11, 8.83], [5.85, 6.17, 8.83], [0.02, 2.11, 8.83], [4.4, 4.18, 10.05], [1.46, 4.0, 10.23], [4.4, 6.18, 10.06], [1.46, 2.09, 10.33], [4.4, 8.12, 10.36], [1.47, 0.17, 10.3], [0.02, 8.2, 11.74], [2.91, 8.2, 11.74], [1.47, 5.12, 11.72], [4.4, 3.23, 11.68], [0.06, 2.06, 11.72], [5.75, 6.16, 11.72], [2.88, 2.06, 11.72], [3.04, 6.16, 11.71], [1.47, 0.07, 13.12], [4.4, 8.17, 13.12], [1.47, 2.06, 13.18], [4.4, 6.18, 13.18], [1.47, 4.05, 13.24], [4.4, 4.19, 13.24], [2.93, 4.12, 14.65], [5.87, 4.12, 14.65], [4.4, 1.01, 14.65], [1.47, 7.23, 14.65], [3.01, 6.16, 14.65], [2.85, 2.08, 14.65], [5.79, 6.16, 14.65], [0.08, 2.08, 14.65], [4.4, 4.19, 16.05], [1.47, 4.05, 16.05], [4.4, 6.18, 16.11], [1.47, 2.06, 16.11], [4.4, 8.17, 16.17], [1.47, 0.07, 16.17], [0.0, 0.0, 17.58], [2.93, 0.0, 17.58], [1.47, 5.13, 17.58], [4.4, 3.11, 17.58], [0.08, 2.04, 17.58], [5.79, 6.2, 17.58], [2.85, 2.04, 17.58], [3.01, 6.2, 17.58], [1.47, 0.07, 18.99], [4.4, 8.17, 18.99], [1.47, 2.06, 19.04], [4.4, 6.18, 19.04], [1.47, 4.05, 19.1], [4.4, 4.19, 19.1], [2.93, 4.12, 20.51], [0.0, 4.12, 20.51], [4.4, 1.01, 20.51], [1.47, 7.23, 20.51], [3.01, 6.16, 20.51], [2.85, 2.08, 20.51], [5.79, 6.16, 20.51], [0.08, 2.08, 20.51], [4.4, 4.19, 21.92], [1.47, 4.05, 21.92], [4.4, 6.18, 21.98], [1.47, 2.06, 21.98], [4.4, 8.17, 22.03], [1.47, 0.07, 22.03], [0.0, 0.0, 23.44], [2.93, 0.0, 23.44], [1.47, 5.13, 23.44], [4.4, 3.11, 23.44], [0.08, 2.04, 23.44], [5.79, 6.2, 23.44], [2.85, 2.04, 23.44], [3.01, 6.2, 23.44], [1.47, 0.07, 24.85], [4.4, 8.17, 24.85], [1.47, 2.06, 24.91], [4.4, 6.18, 24.91], [1.47, 4.05, 24.97], [4.4, 4.19, 24.97], [2.92, 4.12, 26.39], [0.02, 4.13, 26.35], [4.39, 0.99, 26.33], [1.47, 7.26, 26.36], [3.03, 6.18, 26.38], [2.82, 2.06, 26.45], [5.79, 6.17, 26.38], [0.08, 2.08, 26.35], [4.41, 4.22, 27.75], [1.47, 4.0, 27.91], [4.44, 6.16, 27.83], [1.37, 2.08, 27.87], [4.41, 8.13, 27.81], [1.43, 0.11, 27.9], [5.79, 0.02, 29.26], [2.93, 8.2, 29.08], [1.45, 5.02, 29.54], [4.57, 3.12, 29.19], [0.12, 1.97, 29.24], [5.76, 6.24, 29.37], [3.13, 1.98, 29.63], [2.99, 6.17, 29.26], [4.17, 8.09, 30.59], [4.24, 6.11, 30.74], [4.73, 4.2, 30.66], [0.67, 2.91, 43.17], [2.14, 7.11, 42.44], [0.68, 5.22, 41.72], [2.15, 1.18, 41.72], [2.14, 3.46, 40.73], [0.68, 0.52, 39.78], [0.68, 6.33, 39.45], [2.14, 3.35, 38.28], [0.68, 1.53, 37.47], [2.14, 5.65, 37.47], [2.13, 7.94, 36.61], [0.68, 5.01, 35.49], [0.72, 2.55, 35.19], [2.28, 7.85, 34.16], [0.68, 6.18, 33.27], [2.14, 1.94, 33.19], [1.94, 4.28, 32.01], [0.83, 0.19, 31.91], [3.6, 2.91, 43.17], [5.08, 7.11, 42.44], [3.61, 5.22, 41.72], [5.08, 1.18, 41.72], [5.08, 3.46, 40.73], [3.61, 0.52, 39.78], [3.61, 6.33, 39.45], [5.07, 3.35, 38.28], [3.61, 1.53, 37.47], [5.08, 5.65, 37.47], [5.08, 7.93, 36.6], [3.59, 5.0, 35.5], [3.62, 2.57, 35.18], [4.93, 7.81, 34.15], [3.58, 5.87, 33.14], [5.13, 1.85, 33.24], [5.18, 4.14, 32.49], [3.62, 1.39, 31.37]], "relaxed_positions_A": [[1.46, 0.15, 7.23], [1.47, 1.89, 7.48], [1.47, 3.67, 7.33], [2.81, 4.22, 8.75], [0.12, 4.22, 8.75], [4.4, 1.18, 9.17], [1.46, 7.28, 8.72], [2.94, 6.17, 8.83], [2.91, 2.11, 8.83], [5.85, 6.17, 8.83], [0.02, 2.11, 8.83], [4.4, 4.18, 10.05], [1.46, 4.0, 10.23], [4.4, 6.18, 10.06], [1.46, 2.09, 10.33], [4.4, 8.12, 10.36], [1.47, 0.17, 10.3], [0.02, 8.2, 11.74], [2.91, 8.2, 11.74], [1.47, 5.12, 11.72], [4.4, 3.23, 11.68], [0.06, 2.06, 11.72], [5.75, 6.16, 11.72], [2.88, 2.06, 11.72], [3.04, 6.16, 11.71], [1.47, 0.07, 13.12], [4.4, 8.17, 13.12], [1.47, 2.06, 13.18], [4.4, 6.18, 13.18], [1.47, 4.05, 13.24], [4.4, 4.19, 13.24], [2.93, 4.12, 14.65], [5.87, 4.12, 14.65], [4.4, 1.01, 14.65], [1.47, 7.23, 14.65], [3.01, 6.16, 14.65], [2.85, 2.08, 14.65], [5.79, 6.16, 14.65], [0.08, 2.08, 14.65], [4.4, 4.19, 16.05], [1.47, 4.05, 16.05], [4.4, 6.18, 16.11], [1.47, 2.06, 16.11], [4.4, 8.17, 16.17], [1.47, 0.07, 16.17], [0.0, 0.0, 17.58], [2.93, 0.0, 17.58], [1.47, 5.13, 17.58], [4.4, 3.11, 17.58], [0.08, 2.04, 17.58], [5.79, 6.2, 17.58], [2.85, 2.04, 17.58], [3.01, 6.2, 17.58], [1.47, 0.07, 18.99], [4.4, 8.17, 18.99], [1.47, 2.06, 19.04], [4.4, 6.18, 19.04], [1.47, 4.05, 19.1], [4.4, 4.19, 19.1], [2.93, 4.12, 20.51], [0.0, 4.12, 20.51], [4.4, 1.01, 20.51], [1.47, 7.23, 20.51], [3.01, 6.16, 20.51], [2.85, 2.08, 20.51], [5.79, 6.16, 20.51], [0.08, 2.08, 20.51], [4.4, 4.19, 21.92], [1.47, 4.05, 21.92], [4.4, 6.18, 21.98], [1.47, 2.06, 21.98], [4.4, 8.17, 22.03], [1.47, 0.07, 22.03], [0.0, 0.0, 23.44], [2.93, 0.0, 23.44], [1.47, 5.13, 23.44], [4.4, 3.11, 23.44], [0.08, 2.04, 23.44], [5.79, 6.2, 23.44], [2.85, 2.04, 23.44], [3.01, 6.2, 23.44], [1.47, 0.07, 24.85], [4.4, 8.17, 24.85], [1.47, 2.06, 24.91], [4.4, 6.18, 24.91], [1.47, 4.05, 24.97], [4.4, 4.19, 24.97], [2.92, 4.12, 26.38], [0.01, 4.12, 26.36], [4.38, 1.02, 26.35], [1.47, 7.21, 26.35], [3.01, 6.16, 26.36], [2.83, 2.08, 26.44], [5.8, 6.15, 26.36], [0.07, 2.09, 26.37], [4.41, 4.2, 27.75], [1.47, 4.01, 27.88], [4.43, 6.18, 27.84], [1.39, 2.07, 27.89], [4.4, 8.18, 27.87], [1.41, 0.08, 27.89], [5.85, 0.01, 29.33], [2.85, 8.18, 29.13], [1.4, 5.15, 29.36], [4.56, 3.09, 29.21], [0.11, 1.96, 29.27], [5.77, 6.28, 29.34], [3.08, 1.95, 29.65], [2.91, 6.17, 29.19], [4.12, 8.03, 30.64], [4.21, 6.08, 30.7], [4.77, 4.25, 30.68], [0.67, 2.94, 43.18], [2.14, 7.13, 42.45], [0.68, 5.25, 41.73], [2.14, 1.21, 41.73], [2.14, 3.48, 40.74], [0.68, 0.54, 39.79], [0.68, 6.35, 39.46], [2.14, 3.38, 38.29], [0.67, 1.55, 37.48], [2.14, 5.67, 37.48], [2.14, 7.96, 36.61], [0.69, 5.03, 35.49], [0.69, 2.57, 35.18], [2.25, 7.85, 34.17], [0.7, 6.18, 33.22], [2.11, 1.9, 33.17], [2.02, 4.28, 32.06], [0.77, 0.16, 31.8], [3.6, 2.94, 43.18], [5.08, 7.13, 42.45], [3.61, 5.25, 41.73], [5.08, 1.21, 41.73], [5.07, 3.48, 40.74], [3.61, 0.54, 39.79], [3.61, 6.35, 39.46], [5.07, 3.38, 38.29], [3.61, 1.55, 37.48], [5.08, 5.67, 37.48], [5.07, 7.96, 36.6], [3.6, 4.97, 35.55], [3.61, 2.55, 35.14], [4.98, 7.81, 34.14], [3.57, 5.91, 33.23], [5.13, 1.85, 33.2], [5.16, 4.16, 32.51], [3.59, 1.37, 31.35]], "largest_force_eV_per_A": 0.063}, "notes_on_the_results": {"warnings": ["NiFe₂O₄'s bare levels, and so the dipole, are those of its partly filled plane, and may be far from a real surface's. So may the line-up, where the crystals hardly bond.", "The Fermi level has reached r²SCAN's own conduction band, whose carriers hold it back, so the barriers are less sure. The edges are read just behind the relaxed atoms."]}, "run_times": ["structure search with the learned potential PET-MAD and D3 (148 atoms): 314 s on 16 vCPUs (AMD EPYC).", "r²SCAN+rVV10 potentials and edges of a bulk crystal in our DFT code (14 atoms): 14 s on 16 vCPUs (AMD EPYC).", "HSE06 band edges of a bulk crystal in our DFT code (14 atoms): 34 s on 16 vCPUs (AMD EPYC).", "r²SCAN+rVV10 relaxation of a slab in our DFT code, 3 runs (36 to 148 atoms): 51 to 1,395 s each on 16 vCPUs (AMD EPYC, Intel Xeon).", "r²SCAN+rVV10 single point of a slab in our DFT code, 2 runs (112 to 148 atoms): 207 to 398 s each on 60 vCPUs (AMD EPYC, Intel Xeon).", "r²SCAN+rVV10 single point of a slab in our DFT code (36 atoms): 22 s on 16 vCPUs (AMD EPYC)."]}